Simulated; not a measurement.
{"material": "P4/mmm TiAl(101) on P-1 Mg₂V₂O₇(010)", "family": "metals on semiconductors and insulators", "design": {"substrate": "Mg2V2O7", "film": "TiAl", "fit": 1}, "method": "One abrupt interface between two stoichiometric slabs in vacuum, at 0 K, with the film strained to the substrate. Indices are on the axes of each space group's standard setting. Each crystal was relaxed beforehand in r²SCAN+rVV10 in VASP. The learned potential PET-MAD ranked its faces and endings, and with D3 chose the arrangement, and but for magnetic metals and some other magnets set the film's thinning and inner displacements and each slab's far face, which DFT holds as they are. r²SCAN+rVV10 in our DFT code (PAW, 480 eV, dipole correction) relaxed up to 6 Å on each side of the interface, and the same atoms of each slab alone, for up to three pairs of endings. The values are those of the pair with the highest work of separation less the cost of its two cuts, which is the potential's less what the bare slabs gain in DFT. Band edges are those of the unstrained bulk crystals in HSE06, plus any spin–orbit shift from r²SCAN in VASP, lined up by the atoms' potentials in each slab's middle, and followed to the interface along any field there.", "check_against_measurements": {"summary": "The barriers were compared with published measurements on 249 pairs, whatever face was measured and with a pair's two barriers related by its measured gap, and were 0.45 eV off for electrons and 0.53 for holes (root mean square), with the largest misses on wide gaps. Their differences between two substrates under one metal beat predicting none, though for electrons only narrowly without the gaps of over 5 eV, but those between two metals on one substrate didn't: they were 0.44 eV off against 0.38, though 70% of those measured at 0.2 eV or more had the right sign. The works were compared with those of 62 pairs, mostly from liquid drops on ceramics or glass and then raised by 28% (the median by which the solid metals' calculated surface energies exceed their liquids' measured surface tensions), and were 0.76 J/m² too high on average, most of all on nitrides, SiC and diamond, and their differences were worse than predicting none (1.04 against 0.54 J/m²). The dipole is unchecked. Where two metals' barriers were calculated to differ by 0.65 eV or more, the measured difference was typically a third of that, so a ranking of metals is the calculation's, and may not hold in real contacts. The 25 electron barriers that were calculated at 0.6 eV or less, with 1.5 eV or more for holes, were 0.5 eV too low on average. About a fifth of the library was added after this comparison: most of its magnets, ordered alloys and semimetals, every crystal of over 24 atoms, and those with Pr, Nd or a noble gas. Eleven electron barriers with those metals, seven of them Cr's, were then 0.77 eV off, or 0.43 without Cr on BN, which was 2.2 eV too low. Three more were stopped unfinished.", "properties": {"electron barrier": {"bar": "missed, with an error in a change of substrate of 0.63 eV, against a bar of 0.40 and 1.31 for predicting no change", "least_change_taken_as_resolved": "0.65 eV"}, "hole barrier": {"bar": "missed, with an error in a change of substrate of 0.80 eV, against a bar of 0.40 and 1.71 for predicting no change", "least_change_taken_as_resolved": "0.8 eV"}}, "failed": {"a barrier's change between two metals on one substrate": "an error of 0.44 eV, against a bar of 0.40 and 0.38 for predicting no change", "work of separation": "an error in a change of 1.04 J/m², against a bar of 0.45 and 0.54 for predicting no change"}}, "known_limit": "Against measurements of liquid metals on crystals with a gap, this method's works of separation did worse than predicting no change. They are those of ideal, clean faces, and can be many times the measured ones, above all on diamond, SiC and nitrides.", "warnings": ["Nothing tests how far the two crystals would react in time, or whether this interface could be grown. Other faces, endings or oxygen contents can give very different values."], "caution": "Some of these results are doubtful; see the notes after them.", "substrate": {"formula": "Mg2V2O7", "space_group": "P-1", "lattice_lengths_A": [4.923, 5.367, 10.513], "face": "(010)", "cells_in_the_ending": 1, "outer_planes_before_relaxing": "O₂, O at 0.4 Å, Mg₂VO at 0.9 Å, VO at 1.7 Å", "on_the_relaxed_bare_face": "each element's outermost atom lies at a depth of 0.0 Å for O, 1.0 Å for V and 1.0 Å for Mg", "hse06_gap_eV": 4.22, "r2scan_rvv10_gap_without_spin_orbit_coupling_eV": 3.02, "spin_orbit_coupling_included": false, "bare_ionisation_energy_eV": 8.69, "bare_electron_affinity_eV": 4.47}, "film": {"formula": "TiAl", "space_group": "P4/mmm", "lattice_lengths_A": [2.806, 2.806, 4.061], "face": "(101)", "cells_in_the_ending": 1, "outer_planes_before_relaxing": "TiAl, TiAl at 2.3 Å", "on_the_relaxed_bare_face": "each element's outermost atom lies at a depth of 0.0 Å for Al and 0.1 Å for Ti", "note": "The lattice lengths are the unstrained crystal's, and the bare levels the strained film's.", "bare_work_function_eV": 4.36}, "fit": "7 cells of TiAl(101) on 2 of Mg₂V₂O₇(010), with [1-3-1] along [100], in 101.2 Å² and 246 atoms; the film is strained by +3.5% and +0.8% in the plane and −0.6% along its normal", "values": {"electron_barrier_eV": 0.49, "hole_barrier_eV": 3.73, "work_of_separation_J_per_m2": 1.98, "shortest_distance_across_A": 1.86, "interface_dipole_eV": -0.6}, "standard_errors": {"electron_barrier_eV": 0.2, "hole_barrier_eV": 0.2, "interface_dipole_eV": 0.2}, "definitions": {"electron_barrier_eV": "The substrate's conduction edge less the Fermi level.", "hole_barrier_eV": "The Fermi level less the substrate's valence edge.", "work_of_separation_J_per_m2": "The energy to part the interface into two relaxed slabs, with the film still strained.", "shortest_distance_across_A": "The shortest distance between an atom of the substrate and one of the film.", "interface_dipole_eV": "How far joining raises the film's levels against the substrate's, from where a common vacuum level puts them.", "standard_errors": "Rough allowances for tied endings, a field in a slab, charge in r²SCAN's bands or a semimetal's gap on the k-mesh. They aren't statistical, and leave out the method's own error."}, "search": ["the learned potential PET-MAD, with D3's dispersion, relaxed 32 placings, and has a work of separation of 2.09 J/m² for this one", "Mg₂V₂O₇ ends, before relaxing and in one cell of its face, in O₂, O at 0.4 Å, Mg₂VO at 0.9 Å, VO at 1.7 Å", "TiAl ends, before relaxing and in one cell of its face, in TiAl, TiAl at 2.3 Å", "TiAl's (101) is (111) on the fcc-like axes that are often used for it"], "other_endings": [], "bonding": "shortest distance across 1.86 Å (Al–O, the film's atom first); contacts within 1.17 times their covalent radii and 0.7 Å of both atoms' shortest: Al–O 6.9 per nm² at 1.86–2.10 Å, Ti–O 13.8 per nm² at 1.98–2.51 Å, Al–V 3.0 per nm² at 2.64–2.99 Å, Ti–V 2.0 per nm² at 2.66–2.74 Å", "structure": {"cell_A": [[-9.846, 0.0, 0.0], [2.692, -10.274, 0.0], [0.0, 0.0, 44.8]], "symbols": "O O O V Mg Mg O V O O O O O O V O Mg Mg V O O O O O O V Mg Mg O V O O O O O O V O Mg Mg V O O O O O O V Mg Mg O V O O O O O O V O Mg Mg V O O O O O O V Mg Mg O V O O O O O O V O Mg Mg V O O O O O O V Mg Mg O V O O O O O O V O Mg Mg V O O O O O O V Mg Mg O V O O O O O O V O Mg Mg V O O O O O O V Mg Mg O V O O O O O O V O Mg Mg V O O O O O O V Mg Mg O V O O O O O O V O Mg Mg V O O O Ti Al Ti Al Ti Al Ti Al Ti Al Ti Al Ti Al Ti Al Ti Al Ti Al Ti Al Ti Al Ti Al Ti Al Ti Al Ti Al Ti Al Ti Al Ti Al Ti Al Ti Al Ti Al Ti Al Ti Al Ti Al Ti Al Ti Al Ti Al Ti Al Ti Al Ti Al Ti Al Ti Al Ti Al Ti Al", "substrate_atoms": 176, "positions_from_the_learned_potential_A": [[-8.43, -3.78, 6.98], [-6.33, -5.73, 7.28], [-0.12, -0.64, 7.43], [-7.5, -4.75, 7.97], [-0.02, -6.94, 8.02], [-8.55, -1.99, 8.02], [1.04, -8.58, 7.68], [1.6, -9.98, 8.42], [-6.83, -3.37, 8.89], [1.31, -5.75, 8.93], [-7.35, -0.63, 8.96], [0.44, -2.18, 9.8], [-0.7, -7.33, 9.82], [-7.22, -9.57, 9.88], [-5.85, -3.05, 10.33], [-0.5, -4.5, 10.94], [-8.26, -0.93, 10.9], [0.7, -6.06, 10.89], [-1.55, -8.34, 10.87], [-6.82, -2.23, 11.46], [-7.85, -7.53, 11.59], [-0.46, -9.35, 11.73], [-7.97, -5.02, 12.21], [-0.55, -6.84, 12.42], [-9.12, -1.79, 12.6], [-6.9, -6.04, 13.07], [0.78, -8.3, 13.1], [-7.66, -3.16, 13.11], [1.98, -9.86, 13.23], [-0.21, -1.03, 13.81], [-6.21, -4.66, 13.96], [-7.69, -7.01, 14.2], [-6.49, -1.95, 14.32], [-8.73, -3.37, 14.87], [0.09, -8.58, 14.99], [-9.01, -0.66, 15.23], [-0.23, -4.28, 15.38], [0.26, -5.73, 15.96], [-7.56, -2.16, 16.08], [1.47, -7.29, 16.09], [-0.7, -9.55, 16.12], [-6.09, -3.53, 16.6], [-7.05, -8.75, 16.77], [-7.23, -0.31, 16.98], [-7.2, -6.25, 17.38], [0.24, -8.08, 17.59], [-8.34, -3.03, 17.76], [-1.19, -7.28, 18.23], [1.56, -9.54, 18.27], [-6.87, -4.4, 18.27], [0.07, -0.82, 18.39], [0.57, -2.27, 18.97], [-0.5, -5.89, 19.12], [-6.9, -8.25, 19.37], [-5.7, -3.19, 19.48], [-7.94, -4.61, 20.03], [0.87, -9.82, 20.15], [-8.22, -1.9, 20.4], [0.55, -5.52, 20.55], [1.05, -6.97, 21.13], [-6.77, -3.4, 21.24], [-7.59, -8.53, 21.25], [-7.53, -0.51, 21.28], [-0.38, -4.77, 21.76], [-1.37, -10.05, 21.88], [-6.53, -1.57, 22.21], [-1.36, -7.54, 22.68], [1.05, -9.31, 22.75], [-7.58, -4.16, 23.01], [-0.35, -8.62, 23.55], [-5.3, -0.56, 23.37], [-1.26, -5.7, 23.34], [0.43, -2.27, 23.9], [-8.61, -3.64, 24.25], [0.37, -7.68, 24.8], [-1.31, -9.71, 24.45], [0.09, -4.94, 24.77], [-7.25, -5.96, 25.14], [-6.15, -0.77, 25.35], [-7.69, -3.25, 25.72], [1.14, -6.4, 25.86], [1.63, -7.76, 27.22], [-6.18, -4.54, 26.09], [-1.87, -10.23, 26.18], [-7.05, -1.61, 26.5], [0.22, -5.63, 27.41], [-8.62, -0.75, 26.99], [-5.76, -3.01, 27.39], [-3.5, -3.78, 6.98], [-1.4, -5.73, 7.28], [-5.04, -0.64, 7.43], [-2.58, -4.75, 7.97], [-4.94, -6.94, 8.02], [-3.63, -1.99, 8.02], [-3.88, -8.58, 7.68], [-3.32, -9.98, 8.42], [-1.91, -3.37, 8.89], [-3.61, -5.75, 8.93], [-2.43, -0.63, 8.96], [-4.48, -2.18, 9.8], [-5.62, -7.33, 9.82], [-2.3, -9.57, 9.88], [-0.93, -3.05, 10.33], [-5.42, -4.5, 10.94], [-3.34, -0.93, 10.9], [-4.23, -6.06, 10.89], [-6.47, -8.34, 10.87], [-1.9, -2.23, 11.46], [-2.93, -7.53, 11.59], [-5.39, -9.35, 11.73], [-3.05, -5.02, 12.21], [-5.47, -6.84, 12.42], [-4.2, -1.79, 12.6], [-1.98, -6.04, 13.07], [-4.14, -8.3, 13.1], [-2.73, -3.16, 13.11], [-2.94, -9.86, 13.23], [-5.13, -1.03, 13.81], [-1.29, -4.66, 13.96], [-2.77, -7.01, 14.2], [-1.57, -1.95, 14.32], [-3.8, -3.37, 14.87], [-4.83, -8.58, 14.99], [-4.08, -0.66, 15.23], [-5.16, -4.28, 15.38], [-4.66, -5.73, 15.96], [-2.63, -2.16, 16.08], [-3.45, -7.29, 16.09], [-5.62, -9.55, 16.12], [-1.17, -3.53, 16.6], [-2.13, -8.75, 16.77], [-2.31, -0.31, 16.98], [-2.28, -6.25, 17.38], [-4.69, -8.08, 17.59], [-3.42, -3.03, 17.76], [-6.12, -7.28, 18.23], [-3.36, -9.54, 18.27], [-1.95, -4.4, 18.27], [-4.85, -0.82, 18.39], [-4.35, -2.27, 18.97], [-5.42, -5.89, 19.12], [-1.98, -8.25, 19.37], [-0.78, -3.19, 19.48], [-3.02, -4.61, 20.03], [-4.05, -9.82, 20.15], [-3.3, -1.9, 20.4], [-4.37, -5.52, 20.55], [-3.87, -6.97, 21.13], [-1.85, -3.4, 21.24], [-2.67, -8.53, 21.25], [-2.6, -0.51, 21.28], [-5.31, -4.77, 21.76], [-6.29, -10.07, 21.88], [-1.58, -1.57, 22.18], [-6.07, -7.47, 22.91], [-3.88, -9.28, 22.88], [-2.61, -4.28, 23.01], [-5.13, -8.54, 23.83], [-0.38, -0.52, 23.4], [-6.16, -5.57, 23.35], [-4.2, -2.16, 23.72], [-3.61, -3.59, 24.21], [-4.38, -7.79, 25.24], [-6.24, -9.62, 24.54], [-4.91, -4.65, 24.64], [-2.13, -6.18, 25.3], [-1.38, -0.49, 25.4], [-2.6, -3.24, 25.64], [-3.02, -7.24, 26.31], [-1.76, -8.45, 27.01], [-1.31, -4.65, 26.19], [-7.18, -9.56, 26.22], [-1.91, -1.66, 26.5], [-5.95, -5.86, 27.58], [-3.6, -1.26, 27.38], [-0.91, -3.1, 27.44], [-4.59, -5.69, 37.71], [-4.52, -8.61, 37.82], [-2.8, -8.68, 35.46], [-5.3, -7.21, 35.48], [-3.6, -7.27, 33.19], [-6.1, -5.8, 33.19], [-4.38, -5.9, 30.96], [-4.35, -8.81, 30.94], [-2.73, -8.69, 28.72], [-5.14, -7.31, 28.55], [-7.15, -1.29, 37.71], [-7.08, -4.2, 37.82], [-5.37, -4.28, 35.46], [-7.86, -2.81, 35.48], [-6.16, -2.87, 33.19], [-8.66, -1.4, 33.19], [-6.93, -1.49, 30.92], [-6.89, -4.46, 30.95], [-5.26, -4.43, 28.78], [-7.65, -3.11, 28.88], [-7.01, -7.16, 37.71], [-6.95, -10.07, 37.82], [-5.23, -10.15, 35.46], [2.11, -8.68, 35.48], [-6.03, -8.74, 33.19], [1.32, -7.27, 33.19], [-6.82, -7.33, 30.92], [-9.44, -0.01, 30.89], [-7.65, -0.02, 28.61], [2.25, -8.78, 28.77], [0.27, -2.76, 37.71], [0.34, -5.67, 37.82], [-7.79, -5.75, 35.46], [-0.45, -4.28, 35.48], [-8.59, -4.33, 33.19], [-1.24, -2.87, 33.19], [0.44, -2.93, 30.96], [0.52, -5.88, 30.88], [-7.73, -6.06, 28.48], [-0.23, -4.36, 28.73], [0.4, -8.63, 37.71], [-2.22, -1.27, 37.82], [-0.51, -1.34, 35.46], [-0.31, -10.15, 35.48], [1.39, -10.2, 33.19], [-1.11, -8.74, 33.19], [0.56, -8.76, 30.9], [-1.98, -1.45, 30.91], [-0.12, -1.49, 28.43], [-2.64, -0.16, 28.69], [-2.16, -4.23, 37.71], [-2.09, -7.14, 37.82], [-0.38, -7.22, 35.46], [-2.87, -5.74, 35.48], [-1.17, -5.8, 33.19], [-3.67, -4.33, 33.19], [-1.96, -4.4, 30.93], [-1.88, -7.31, 30.9], [-0.33, -7.49, 28.45], [-2.81, -5.85, 28.66], [-2.03, -10.1, 37.71], [-4.65, -2.73, 37.82], [-2.94, -2.81, 35.46], [-5.43, -1.34, 35.48], [-3.73, -1.4, 33.19], [-3.54, -10.2, 33.19], [-4.51, -0.0, 30.87], [-4.43, -2.93, 30.91], [-2.65, -2.97, 28.71], [-5.27, -1.54, 28.52]], "relaxed_positions_A": [[-8.43, -3.78, 6.98], [-6.33, -5.73, 7.28], [-0.12, -0.64, 7.43], [-7.5, -4.75, 7.97], [-0.02, -6.94, 8.02], [-8.55, -1.99, 8.02], [1.04, -8.58, 7.68], [1.6, -9.98, 8.42], [-6.83, -3.37, 8.89], [1.31, -5.75, 8.93], [-7.35, -0.63, 8.96], [0.44, -2.18, 9.8], [-0.7, -7.33, 9.82], [-7.22, -9.57, 9.88], [-5.85, -3.05, 10.33], [-0.5, -4.5, 10.94], [-8.26, -0.93, 10.9], [0.7, -6.06, 10.89], [-1.55, -8.34, 10.87], [-6.82, -2.23, 11.46], [-7.85, -7.53, 11.59], [-0.46, -9.35, 11.73], [-7.97, -5.02, 12.21], [-0.55, -6.84, 12.42], [-9.12, -1.79, 12.6], [-6.9, -6.04, 13.07], [0.78, -8.3, 13.1], [-7.66, -3.16, 13.11], [1.98, -9.86, 13.23], [-0.21, -1.03, 13.81], [-6.21, -4.66, 13.96], [-7.69, -7.01, 14.2], [-6.49, -1.95, 14.32], [-8.73, -3.37, 14.87], [0.09, -8.58, 14.99], [-9.01, -0.66, 15.23], [-0.23, -4.28, 15.38], [0.26, -5.73, 15.96], [-7.56, -2.16, 16.08], [1.47, -7.29, 16.09], [-0.7, -9.55, 16.12], [-6.09, -3.53, 16.6], [-7.05, -8.75, 16.77], [-7.23, -0.31, 16.98], [-7.2, -6.25, 17.38], [0.24, -8.08, 17.59], [-8.34, -3.03, 17.76], [-1.19, -7.28, 18.23], [1.56, -9.54, 18.27], [-6.87, -4.4, 18.27], [0.07, -0.82, 18.39], [0.57, -2.27, 18.97], [-0.5, -5.89, 19.12], [-6.9, -8.25, 19.37], [-5.7, -3.19, 19.48], [-7.94, -4.61, 20.03], [0.87, -9.82, 20.15], [-8.22, -1.9, 20.4], [0.55, -5.52, 20.55], [1.05, -6.97, 21.13], [-6.77, -3.4, 21.24], [-7.59, -8.53, 21.25], [-7.53, -0.51, 21.28], [-0.38, -4.77, 21.76], [-1.38, -10.07, 21.87], [-6.53, -1.58, 22.19], [-1.38, -7.55, 22.65], [1.03, -9.34, 22.72], [-7.58, -4.2, 22.96], [-0.36, -8.64, 23.55], [-5.3, -0.57, 23.37], [-1.28, -5.73, 23.35], [0.5, -2.27, 23.85], [-8.6, -3.65, 24.23], [0.38, -7.67, 24.77], [-1.32, -9.73, 24.46], [0.05, -4.92, 24.72], [-7.31, -5.97, 25.12], [-6.16, -0.84, 25.28], [-7.69, -3.34, 25.71], [1.06, -6.36, 25.83], [1.38, -7.62, 27.36], [-6.15, -4.6, 26.05], [-2.0, -10.12, 26.17], [-6.97, -1.72, 26.48], [0.13, -5.53, 27.37], [-8.62, -1.08, 27.12], [-5.64, -3.0, 27.28], [-3.5, -3.78, 6.98], [-1.4, -5.73, 7.28], [-5.04, -0.64, 7.43], [-2.58, -4.75, 7.97], [-4.94, -6.94, 8.02], [-3.63, -1.99, 8.02], [-3.88, -8.58, 7.68], [-3.32, -9.98, 8.42], [-1.91, -3.37, 8.89], [-3.61, -5.75, 8.93], [-2.43, -0.63, 8.96], [-4.48, -2.18, 9.8], [-5.62, -7.33, 9.82], [-2.3, -9.57, 9.88], [-0.93, -3.05, 10.33], [-5.42, -4.5, 10.94], [-3.34, -0.93, 10.9], [-4.23, -6.06, 10.89], [-6.47, -8.34, 10.87], [-1.9, -2.23, 11.46], [-2.93, -7.53, 11.59], [-5.39, -9.35, 11.73], [-3.05, -5.02, 12.21], [-5.47, -6.84, 12.42], [-4.2, -1.79, 12.6], [-1.98, -6.04, 13.07], [-4.14, -8.3, 13.1], [-2.73, -3.16, 13.11], [-2.94, -9.86, 13.23], [-5.13, -1.03, 13.81], [-1.29, -4.66, 13.96], [-2.77, -7.01, 14.2], [-1.57, -1.95, 14.32], [-3.8, -3.37, 14.87], [-4.83, -8.58, 14.99], [-4.08, -0.66, 15.23], [-5.16, -4.28, 15.38], [-4.66, -5.73, 15.96], [-2.63, -2.16, 16.08], [-3.45, -7.29, 16.09], [-5.62, -9.55, 16.12], [-1.17, -3.53, 16.6], [-2.13, -8.75, 16.77], [-2.31, -0.31, 16.98], [-2.28, -6.25, 17.38], [-4.69, -8.08, 17.59], [-3.42, -3.03, 17.76], [-6.12, -7.28, 18.23], [-3.36, -9.54, 18.27], [-1.95, -4.4, 18.27], [-4.85, -0.82, 18.39], [-4.35, -2.27, 18.97], [-5.42, -5.89, 19.12], [-1.98, -8.25, 19.37], [-0.78, -3.19, 19.48], [-3.02, -4.61, 20.03], [-4.05, -9.82, 20.15], [-3.3, -1.9, 20.4], [-4.37, -5.52, 20.55], [-3.87, -6.97, 21.13], [-1.85, -3.4, 21.24], [-2.67, -8.53, 21.25], [-2.6, -0.51, 21.28], [-5.31, -4.77, 21.76], [-6.3, -10.09, 21.86], [-1.58, -1.58, 22.17], [-6.13, -7.51, 22.85], [-3.89, -9.31, 22.83], [-2.61, -4.31, 22.96], [-5.14, -8.55, 23.78], [-0.38, -0.53, 23.4], [-6.2, -5.61, 23.33], [-4.22, -2.2, 23.57], [-3.64, -3.61, 24.13], [-4.41, -7.75, 25.15], [-6.18, -9.69, 24.53], [-4.92, -4.69, 24.58], [-2.13, -6.18, 25.31], [-1.34, -0.56, 25.31], [-2.66, -3.22, 25.56], [-3.08, -7.2, 26.3], [-1.78, -8.38, 27.06], [-1.36, -4.6, 26.14], [-7.01, -9.91, 26.23], [-2.01, -1.62, 26.48], [-6.03, -5.86, 27.58], [-3.66, -1.1, 27.36], [-1.06, -3.08, 27.44], [-4.68, -5.68, 37.75], [-4.61, -8.59, 37.86], [-2.9, -8.67, 35.5], [-5.4, -7.2, 35.52], [-3.7, -7.26, 33.23], [-6.19, -5.79, 33.23], [-4.47, -5.91, 30.96], [-4.44, -8.81, 30.97], [-2.82, -8.66, 28.73], [-5.23, -7.3, 28.54], [-7.24, -1.28, 37.75], [-7.18, -4.19, 37.86], [-5.46, -4.27, 35.5], [-7.96, -2.8, 35.52], [-6.26, -2.85, 33.23], [-8.75, -1.39, 33.23], [-7.02, -1.5, 30.93], [-6.97, -4.45, 31.01], [-5.35, -4.37, 28.75], [-7.79, -3.13, 28.99], [-7.11, -7.15, 37.75], [-7.04, -10.06, 37.86], [-5.33, -10.14, 35.5], [2.02, -8.67, 35.52], [-6.12, -8.72, 33.23], [1.23, -7.26, 33.23], [-6.92, -7.33, 30.89], [-9.53, 0.03, 30.9], [-7.71, -0.03, 28.6], [2.15, -8.79, 28.67], [0.18, -2.75, 37.75], [0.24, -5.66, 37.86], [-7.89, -5.74, 35.5], [-0.54, -4.26, 35.52], [-8.69, -4.32, 33.23], [-1.33, -2.85, 33.23], [0.33, -2.91, 30.96], [0.44, -5.87, 30.89], [-7.78, -5.97, 28.51], [-0.34, -4.35, 28.72], [0.31, -8.62, 37.75], [-2.32, -1.25, 37.86], [-0.6, -1.33, 35.5], [-0.41, -10.13, 35.52], [1.29, -10.19, 33.23], [-1.2, -8.72, 33.23], [0.47, -8.75, 30.89], [-2.09, -1.44, 30.95], [-0.31, -1.46, 28.52], [-2.8, -0.13, 28.76], [-2.25, -4.21, 37.75], [-2.19, -7.12, 37.86], [-0.47, -7.2, 35.5], [-2.97, -5.73, 35.52], [-1.27, -5.79, 33.23], [-3.76, -4.32, 33.23], [-2.05, -4.41, 30.93], [-1.98, -7.3, 30.93], [-0.43, -7.41, 28.46], [-2.92, -5.83, 28.69], [-2.12, -10.08, 37.75], [-4.75, -2.72, 37.86], [-3.03, -2.8, 35.5], [-5.53, -1.33, 35.52], [-3.83, -1.39, 33.23], [-3.63, -10.19, 33.23], [-4.59, -0.01, 30.88], [-4.52, -2.92, 30.93], [-2.71, -2.95, 28.76], [-5.33, -1.54, 28.54]], "largest_force_eV_per_A": 0.176}, "notes_on_the_results": {"warnings": ["The Fermi level has reached r²SCAN's own conduction band, whose carriers hold it back, so the barriers are less sure. The edges are read just behind the relaxed atoms.", "The joined cell has rearranged, moving an atom of O in Mg₂V₂O₇ by 1.7 Å, and another search could end elsewhere.", "The crystals have begun to react or mix, and the values include that. These atoms have lost at least half of their shortest bonds to their own crystal, and are bonded to the other: 1 O of Mg₂V₂O₇ (from V to Al)."]}, "run_times": ["structure search with the learned potential PET-MAD and D3 (246 atoms): 940 s on 16 vCPUs (AMD EPYC).", "r²SCAN+rVV10 potentials and edges of a bulk crystal in our DFT code (22 atoms): 8 s on 16 vCPUs (AMD EPYC).", "HSE06 band edges of a bulk crystal in our DFT code (22 atoms): 21 s on 16 vCPUs (Intel Xeon).", "r²SCAN+rVV10 relaxation of a slab in our DFT code, 3 runs (70 to 246 atoms): 49 to 2,426 s each on 16 vCPUs (Intel Xeon).", "r²SCAN+rVV10 single point of a slab in our DFT code (246 atoms): 818 s on 60 vCPUs (Intel Xeon).", "r²SCAN+rVV10 single point of a slab in our DFT code, 2 runs (70 to 176 atoms): 110 to 277 s each on 16 vCPUs (Intel Xeon)."]}